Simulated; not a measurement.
{"formula": "Y3RuIn5", "space_group": "P-62m", "property": "Bader charges", "method": {"name": "r²SCAN, with Bader's analysis of the density", "program": "our DFT code", "known_error": "In our tests on over 100 crystals, our DFT code's and VASP's mean charges of an element differed by 0.01 e in the median, and by about 0.3 e at most, in perchlorates, where our DFT code's match a calculation with all the electrons."}, "notes": ["Sites are numbered by element in the order of the structure's list, and are given only where an element's atoms differ by 0.05 e or more.", "A Bader charge is not an oxidation state: in a salt it's usually smaller, and in an alloy it also counts how the atoms share the space.", "Our own script averages the atoms' charges, and gives any maximum of the density on a bond between two like atoms of a non-metal or metalloid to those atoms.", "Electrons between the atoms, as in an electride, count as an atom's unless the density has a maximum there."], "structure": {"cell": {"a": 7.437, "c": 4.525}, "sites": [["Y", "3f", 0.3897, 0, 0], ["Ru", "1a", 0, 0, 0], ["In", "2d", "1/3", "2/3", 0.5], ["In", "3g", 0.7642, 0, 0.5]], "relaxed_in": "r²SCAN", "starting_structure": "a guess, made by putting other elements into another crystal's structure, and relaxing or resizing it with learned potentials"}, "values": {"mean_charges_e": {"Y": 1.58, "Ru": -1.36, "In": -0.68}, "charges_of_unlike_sites_e": {"In1": -1.3, "In2": -0.27}, "mean_basin_volumes_Å3": {"Y": 17.7, "Ru": 24.8, "In": 27.8}}, "ground_state": {"method": "r²SCAN", "program": "our DFT code", "energy_above_hull_meV_per_atom": 0, "magnetic_order": "none"}, "run_times": {"this_property": ["Our DFT code, r²SCAN single point with Bader charges (9 atoms, 539 k-points): 28 s on 4 vCPUs (AMD EPYC)."]}}